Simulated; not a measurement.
{"material": "Fm-3m CrN(100) on P4₂/mnm GeO₂(110)", "family": "junctions of semiconductors and insulators", "design": {"substrate": "GeO2", "film": "CrN", "fit": 1}, "method": "One abrupt interface between two stoichiometric slabs in vacuum, at 0 K, with the film strained to the substrate. Indices are on the axes of each space group's standard setting. Each crystal was relaxed beforehand in r²SCAN+rVV10 in VASP. The learned potential PET-MAD ranked its faces and endings, and with D3 chose the arrangement, and but for magnetic metals and some other magnets set the film's thinning and inner displacements and each slab's far face, which DFT holds as they are. r²SCAN+rVV10 in our DFT code (PAW, 480 eV, dipole correction) relaxed up to 6 Å on each side of the interface, and the same atoms of each slab alone, for up to three pairs of endings. The values are those of the pair with the highest work of separation less the cost of its two cuts, which is the potential's less what the bare slabs gain in DFT. Band edges are those of the unstrained bulk crystals in HSE06, plus any spin–orbit shift from r²SCAN in VASP, lined up by the atoms' potentials in each slab's middle, and followed to the interface along any field there.", "check_against_measurements": {"summary": "The valence offsets were compared with published measurements on 103 pairs, whatever face was measured, and the conduction offsets on 40, many of them derived from measured gaps. They were 0.91 and 0.93 eV off (root mean square). Half of the valence offsets were within 0.38 eV, but 19 missed by over 1 eV, and the worst by 3.9 eV. Sorted afterwards, those with a face that is said to be made neutral by a partly filled plane, or with a warning of a field, did no better than predicting no change, and those with a gap of over 6 eV were about 1.2 eV off. The work and the dipole are unchecked. About a fifth of the library was added after this comparison: most of its magnets, ordered alloys and semimetals, every crystal of over 24 atoms, and those with Pr, Nd or a noble gas.", "properties": {"valence offset": {"bar": "missed, with a mean error in a change of 0.92 eV, against a bar of 0.35 and 1.76 for predicting no change", "least_change_taken_as_resolved": "0.95 eV"}, "conduction offset": {"bar": "missed, with a mean error in a change of 0.70 eV, against a bar of 0.35 and 1.42 for predicting no change", "least_change_taken_as_resolved": "0.95 eV"}}}, "known_limit": "Our DFT code often warns that a k-mesh, which is shifted off Γ, lacks the crystal's symmetry. For 107 bulk crystals with that warning, the HSE06 gaps were within 0.1 eV of VASP's. Its effect on the slabs is untested.", "warnings": ["Real CrN has another antiferromagnetic order than this one.", "HSE06 can miss a magnet's gap by over 1 eV. It makes those of iron(III)'s and chromium(III)'s oxides too wide, and those of manganese(II)'s compounds too narrow.", "Nothing tests how far the two crystals would react in time, or whether this interface could be grown. Other faces, endings or oxygen contents can give very different values."], "caution": "Some of these results are doubtful; see the notes after them.", "substrate": {"formula": "GeO2", "space_group": "P4_2/mnm", "lattice_lengths_A": [4.4, 4.4, 2.875], "face": "(110)", "cells_in_the_ending": 1, "outer_planes_before_relaxing": "O, Ge₂O₂ at 1.2 Å, O at 2.4 Å", "on_the_relaxed_bare_face": "each element's outermost atom lies at a depth of 0.0 Å for O and 1.1 Å for Ge", "hse06_gap_eV": 3.75, "r2scan_rvv10_gap_without_spin_orbit_coupling_eV": 2.51, "spin_orbit_coupling_included": true, "bare_ionisation_energy_eV": 9.31, "bare_electron_affinity_eV": 5.56}, "film": {"formula": "CrN", "space_group": "Fm-3m", "lattice_lengths_A": [4.15, 4.15, 4.15], "face": "(100)", "cells_in_the_ending": 1, "outer_planes_before_relaxing": "Cr₂N₂, Cr₂N₂ at 2.1 Å", "on_the_relaxed_bare_face": "each element's outermost atom lies at a depth of 0.0 Å for N and 0.0 Å for Cr", "space_group_note": "The group is that without the spins. The cell was relaxed in a magnetic order of lower symmetry.", "note": "The lattice lengths are the unstrained crystal's, and the bare levels the strained film's.", "hse06_gap_eV": 1.62, "r2scan_rvv10_gap_without_spin_orbit_coupling_eV": 0.29, "spin_orbit_coupling_included": false, "bare_ionisation_energy_eV": 5.03, "bare_electron_affinity_eV": 3.41}, "fit": "2 cells of CrN(100) on 2 of GeO₂(110), with [01-1] along [001], in 35.8 Å² and 160 atoms; the film is strained by +4.2% and −0.3% in the plane and −2.2% along its normal", "values": {"valence_offset_eV": 3.11, "conduction_offset_eV": 0.98, "work_of_separation_J_per_m2": 1.34, "shortest_distance_across_A": 2.02, "interface_dipole_eV": -1.18, "alignment": "staggered (type II), with the lower conduction edge in GeO₂ and the higher valence edge in CrN"}, "standard_errors": {"valence_offset_eV": 0.2, "conduction_offset_eV": 0.2, "interface_dipole_eV": 0.2}, "definitions": {"valence_offset_eV": "The film's valence edge less the substrate's.", "conduction_offset_eV": "The film's conduction edge less the substrate's.", "work_of_separation_J_per_m2": "The energy to part the interface into two relaxed slabs, with the film still strained.", "shortest_distance_across_A": "The shortest distance between an atom of the substrate and one of the film.", "interface_dipole_eV": "How far joining raises the film's levels against the substrate's, from where a common vacuum level puts them.", "standard_errors": "Rough allowances for tied endings, a field in a slab, charge in r²SCAN's bands or a semimetal's gap on the k-mesh. They aren't statistical, and leave out the method's own error."}, "search": ["the learned potential PET-MAD, with D3's dispersion, relaxed 32 placings, and has a work of separation of 1.26 J/m² for this one", "GeO₂ ends, before relaxing and in one cell of its face, in O, Ge₂O₂ at 1.2 Å, O at 2.4 Å", "CrN ends, before relaxing and in one cell of its face, in Cr₂N₂, Cr₂N₂ at 2.1 Å", "the potential has no spin, and was given Al in place of Cr", "in the search, magnetic CrN kept its bulk's structure throughout"], "other_endings": [], "bonding": "shortest distance across 2.02 Å (Cr–O, the film's atom first); contacts within 1.17 times their covalent radii and 0.7 Å of both atoms' shortest: Cr–O 5.6 per nm² at 2.02 Å", "magnetism": ["bulk CrN is antiferromagnetic, with 2.8 µB on Cr, which came lowest from 3 collinear starts in VASP's r²SCAN before it was relaxed, by 23 meV for each magnetic atom; longer and non-collinear orders weren't tried, and the real crystal's may differ", "in our DFT code's spheres, which differ from VASP's, its magnetic atoms nearest the interface have 2.3 to 2.4 µB on Cr, against 2.3 µB on Cr at the bare face; inside the slab they have 2.3 µB on Cr", "CrN's cells are counted as magnetic ones, and its slab's moments needn't cancel", "with spins started as in the bulk, the joined cell has −0.2 µB, and its parts 0.0"], "moments_of_the_structures_atoms_bohr_magnetons": [0.0, 0.0, 0.0, 0.0, 0.0, 0.0, 0.0, 0.0, 0.0, 0.0, 0.0, 0.0, 0.0, 0.0, 0.0, 0.0, 0.0, 0.0, 0.0, 0.0, 0.0, 0.0, 0.0, 0.0, 0.0, 0.0, 0.0, -0.0, -0.0, -0.0, -0.0, -0.0, 0.0, -0.01, -0.01, -0.0, 0.0, 0.0, 0.0, 0.0, 0.0, 0.0, 0.0, 0.0, 0.0, 0.0, 0.0, 0.0, 0.0, 0.0, 0.0, 0.0, 0.0, 0.0, 0.0, 0.0, 0.0, 0.0, 0.0, 0.0, 0.0, 0.0, 0.0, -0.0, -0.0, -0.0, -0.0, -0.02, -0.0, -0.01, -0.01, -0.0, 2.41, 0.0, -2.41, -0.0, 2.32, 0.04, -2.32, -0.04, 2.34, 0.0, -2.34, -0.0, 2.34, -0.0, -2.34, 0.0, 2.34, 0.0, -2.34, -0.0, 2.34, 0.0, -2.34, -0.0, 2.34, -0.0, -2.34, 0.0, 2.34, -0.0, -2.34, 0.0, 2.37, 0.0, -2.37, -0.0, 2.27, -0.0, -2.27, 0.0, 2.26, 0.01, -2.28, -0.01, 2.41, 0.0, -2.41, -0.0, 2.32, 0.04, -2.32, -0.04, 2.34, 0.0, -2.34, -0.0, 2.34, -0.0, -2.34, 0.0, 2.34, 0.0, -2.34, -0.0, 2.34, -0.0, -2.34, -0.0, 2.34, -0.0, -2.34, 0.0, 2.34, 0.0, -2.34, 0.0, 2.36, 0.0, -2.36, -0.0, 2.27, -0.04, -2.27, 0.03, 2.35, 0.01, -2.36, -0.01], "structure": {"cell_A": [[5.751, 0.0, 0.0], [0.0, 6.222, 0.0], [0.0, 0.0, 53.76]], "symbols": "O Ge Ge O O O O Ge Ge O O O O Ge Ge O O O O Ge Ge O O O O Ge Ge O O O O Ge Ge O O O O Ge Ge O O O O Ge Ge O O O O Ge Ge O O O O Ge Ge O O O O Ge Ge O O O O Ge Ge O O O Cr N Cr N Cr N Cr N Cr N Cr N Cr N Cr N Cr N Cr N Cr N Cr N Cr N Cr N Cr N Cr N Cr N Cr N Cr N Cr N Cr N Cr N Cr N Cr N Cr N Cr N Cr N Cr N Cr N Cr N Cr N Cr N Cr N Cr N Cr N Cr N Cr N Cr N Cr N Cr N Cr N Cr N Cr N Cr N", "substrate_atoms": 72, "positions_from_the_learned_potential_A": [[5.75, 0.0, 6.7], [5.75, 3.11, 8.09], [1.44, 6.22, 7.78], [1.44, 1.96, 7.8], [1.44, 4.26, 7.79], [0.0, 6.22, 9.14], [5.75, 3.11, 9.89], [5.75, 6.22, 11.02], [1.44, 3.11, 11.13], [1.44, 5.0, 11.07], [1.44, 1.22, 11.07], [0.0, 3.11, 12.28], [0.0, 0.0, 12.97], [0.0, 3.11, 14.18], [1.44, 0.0, 14.18], [1.44, 1.9, 14.18], [1.44, 4.32, 14.18], [0.0, 0.0, 15.39], [0.0, 3.11, 16.08], [0.0, 0.0, 17.29], [1.44, 3.11, 17.29], [1.44, 5.01, 17.29], [1.44, 1.21, 17.29], [0.0, 3.11, 18.5], [0.0, 0.0, 19.19], [5.75, 3.11, 20.41], [1.44, 0.0, 20.34], [1.44, 1.89, 20.43], [1.44, 4.33, 20.43], [5.75, 0.0, 21.59], [0.0, 3.11, 22.36], [0.0, 0.0, 23.37], [1.44, 3.11, 23.64], [1.44, 5.06, 23.63], [1.44, 1.17, 23.64], [5.75, 3.11, 24.79], [2.87, 0.0, 6.7], [2.87, 3.11, 8.09], [4.31, 6.22, 7.78], [4.31, 1.96, 7.8], [4.31, 4.26, 7.79], [2.88, 6.22, 9.14], [2.87, 3.11, 9.89], [2.87, 6.22, 11.02], [4.31, 3.11, 11.13], [4.31, 5.0, 11.07], [4.31, 1.22, 11.07], [2.88, 3.11, 12.28], [2.88, 0.0, 12.97], [2.88, 3.11, 14.18], [4.31, 0.0, 14.18], [4.31, 1.9, 14.18], [4.31, 4.32, 14.18], [2.88, 0.0, 15.39], [2.88, 3.11, 16.08], [2.88, 0.0, 17.29], [4.31, 3.11, 17.29], [4.31, 5.01, 17.29], [4.31, 1.21, 17.29], [2.88, 3.11, 18.5], [2.88, 0.0, 19.19], [2.87, 3.11, 20.41], [4.31, 0.0, 20.34], [4.31, 1.89, 20.43], [4.31, 4.33, 20.43], [2.88, 0.0, 21.59], [2.88, 3.11, 22.36], [2.88, 0.0, 23.37], [4.31, 3.11, 23.64], [4.31, 5.05, 23.64], [4.31, 1.17, 23.64], [2.87, 3.11, 24.79], [1.83, 3.12, 47.06], [3.27, 1.56, 47.06], [4.7, 3.12, 47.06], [0.39, 1.56, 47.06], [3.37, 1.56, 45.03], [4.81, 3.12, 45.03], [0.5, 1.56, 45.03], [1.93, 3.12, 45.03], [4.91, 3.12, 43.0], [0.6, 1.56, 43.0], [2.04, 3.12, 43.0], [3.48, 1.56, 43.0], [0.7, 1.56, 40.97], [2.14, 3.12, 40.97], [3.58, 1.56, 40.97], [5.02, 3.12, 40.97], [2.25, 3.12, 38.95], [3.68, 1.56, 38.95], [5.12, 3.12, 38.95], [0.81, 1.56, 38.95], [3.79, 1.56, 36.92], [5.23, 3.12, 36.92], [0.91, 1.56, 36.92], [2.35, 3.12, 36.92], [5.33, 3.12, 34.89], [1.02, 1.56, 34.89], [2.45, 3.12, 34.89], [3.89, 1.56, 34.89], [1.12, 1.56, 32.86], [2.56, 3.12, 32.86], [4.0, 1.56, 32.86], [5.43, 3.12, 32.86], [2.66, 3.12, 30.84], [4.1, 1.56, 30.84], [5.54, 3.12, 30.84], [1.22, 1.56, 30.84], [4.2, 1.56, 28.81], [5.64, 3.12, 28.81], [1.33, 1.56, 28.81], [2.77, 3.12, 28.81], [5.75, 0.01, 26.78], [1.43, 1.56, 26.78], [2.87, 0.01, 26.78], [4.31, 1.56, 26.78], [1.83, 0.01, 47.06], [3.27, 4.67, 47.06], [4.7, 0.01, 47.06], [0.39, 4.67, 47.06], [3.37, 4.67, 45.03], [4.81, 0.01, 45.03], [0.5, 4.67, 45.03], [1.93, 0.01, 45.03], [4.91, 0.01, 43.0], [0.6, 4.67, 43.0], [2.04, 0.01, 43.0], [3.48, 4.67, 43.0], [0.7, 4.67, 40.97], [2.14, 0.01, 40.97], [3.58, 4.67, 40.97], [5.02, 0.01, 40.97], [2.25, 0.01, 38.95], [3.68, 4.67, 38.95], [5.12, 0.01, 38.95], [0.81, 4.67, 38.95], [3.79, 4.67, 36.92], [5.23, 0.01, 36.92], [0.91, 4.67, 36.92], [2.35, 0.01, 36.92], [5.33, 0.01, 34.89], [1.02, 4.67, 34.89], [2.45, 0.01, 34.89], [3.89, 4.67, 34.89], [1.12, 4.67, 32.86], [2.56, 0.01, 32.86], [4.0, 4.67, 32.86], [5.43, 0.01, 32.86], [2.66, 0.01, 30.84], [4.1, 4.67, 30.84], [5.54, 0.01, 30.84], [1.22, 4.67, 30.84], [4.2, 4.67, 28.81], [5.64, 0.01, 28.81], [1.33, 4.67, 28.81], [2.77, 0.01, 28.81], [5.75, 3.12, 26.78], [1.43, 4.67, 26.78], [2.87, 3.12, 26.78], [4.31, 4.67, 26.78]], "relaxed_positions_A": [[5.75, 0.0, 6.7], [5.75, 3.11, 8.09], [1.44, 6.22, 7.78], [1.44, 1.96, 7.8], [1.44, 4.26, 7.79], [0.0, 6.22, 9.14], [5.75, 3.11, 9.89], [5.75, 6.22, 11.02], [1.44, 3.11, 11.13], [1.44, 5.0, 11.07], [1.44, 1.22, 11.07], [0.0, 3.11, 12.28], [0.0, 0.0, 12.97], [0.0, 3.11, 14.18], [1.44, 0.0, 14.18], [1.44, 1.9, 14.18], [1.44, 4.32, 14.18], [0.0, 0.0, 15.39], [0.0, 3.11, 16.08], [0.0, 0.0, 17.29], [1.44, 3.11, 17.29], [1.44, 5.01, 17.29], [1.44, 1.21, 17.29], [0.0, 3.11, 18.5], [0.0, 0.0, 19.19], [5.75, 3.11, 20.44], [1.44, -0.0, 20.37], [1.43, 1.89, 20.42], [1.43, 4.32, 20.41], [5.75, 0.01, 21.59], [0.0, 3.1, 22.34], [0.0, 0.0, 23.4], [1.44, 3.11, 23.63], [1.43, 5.04, 23.63], [1.43, 1.19, 23.63], [5.75, 3.11, 24.77], [2.87, 0.0, 6.7], [2.87, 3.11, 8.09], [4.31, 6.22, 7.78], [4.31, 1.96, 7.8], [4.31, 4.26, 7.79], [2.88, 6.22, 9.14], [2.87, 3.11, 9.89], [2.87, 6.22, 11.02], [4.31, 3.11, 11.13], [4.31, 5.0, 11.07], [4.31, 1.22, 11.07], [2.88, 3.11, 12.28], [2.88, 0.0, 12.97], [2.88, 3.11, 14.18], [4.31, 0.0, 14.18], [4.31, 1.9, 14.18], [4.31, 4.32, 14.18], [2.88, 0.0, 15.39], [2.88, 3.11, 16.08], [2.88, 0.0, 17.29], [4.31, 3.11, 17.29], [4.31, 5.01, 17.29], [4.31, 1.21, 17.29], [2.88, 3.11, 18.5], [2.88, 0.0, 19.19], [2.87, 3.11, 20.44], [4.31, -0.0, 20.37], [4.31, 1.89, 20.42], [4.31, 4.32, 20.41], [2.88, 0.01, 21.6], [2.88, 3.1, 22.34], [2.87, 0.0, 23.43], [4.32, 3.11, 23.63], [4.32, 5.04, 23.63], [4.32, 1.18, 23.63], [2.87, 3.11, 24.77], [1.84, 3.11, 47.19], [3.28, 1.56, 47.19], [4.72, 3.11, 47.19], [0.4, 1.56, 47.19], [3.38, 1.56, 45.16], [4.82, 3.11, 45.16], [0.51, 1.56, 45.16], [1.94, 3.11, 45.16], [4.92, 3.11, 43.13], [0.61, 1.56, 43.13], [2.05, 3.11, 43.13], [3.49, 1.56, 43.13], [0.71, 1.56, 41.1], [2.15, 3.11, 41.1], [3.59, 1.56, 41.1], [5.03, 3.11, 41.1], [2.26, 3.11, 39.08], [3.69, 1.56, 39.08], [5.13, 3.11, 39.08], [0.82, 1.56, 39.08], [3.8, 1.56, 37.05], [5.24, 3.11, 37.05], [0.92, 1.56, 37.05], [2.36, 3.11, 37.05], [5.34, 3.11, 35.02], [1.03, 1.56, 35.02], [2.46, 3.11, 35.02], [3.9, 1.56, 35.02], [1.13, 1.56, 33.0], [2.57, 3.11, 33.0], [4.01, 1.56, 33.0], [5.44, 3.11, 33.0], [2.66, 3.11, 30.93], [4.11, 1.56, 30.96], [5.53, 3.11, 30.93], [1.23, 1.56, 30.96], [4.22, 1.57, 28.88], [5.65, 3.11, 28.87], [1.35, 1.57, 28.88], [2.78, 3.11, 28.87], [5.74, 0.0, 26.93], [1.43, 1.54, 26.89], [2.87, 0.0, 26.93], [4.31, 1.54, 26.89], [1.84, 0.0, 47.19], [3.28, 4.67, 47.19], [4.72, 0.0, 47.19], [0.4, 4.67, 47.19], [3.38, 4.67, 45.16], [4.82, 0.0, 45.16], [0.51, 4.67, 45.16], [1.94, 0.0, 45.16], [4.92, 0.0, 43.13], [0.61, 4.67, 43.13], [2.05, 0.0, 43.13], [3.49, 4.67, 43.13], [0.71, 4.67, 41.1], [2.15, 0.0, 41.1], [3.59, 4.67, 41.1], [5.03, 0.0, 41.1], [2.26, 0.0, 39.08], [3.69, 4.67, 39.08], [5.13, 0.0, 39.08], [0.82, 4.67, 39.08], [3.8, 4.67, 37.05], [5.24, 0.0, 37.05], [0.92, 4.67, 37.05], [2.36, 0.0, 37.05], [5.34, 0.0, 35.02], [1.03, 4.67, 35.02], [2.46, 0.0, 35.02], [3.9, 4.67, 35.02], [1.13, 4.67, 33.0], [2.57, 0.0, 33.0], [4.01, 4.67, 33.0], [5.44, 0.0, 33.0], [2.67, 0.0, 30.95], [4.11, 4.67, 30.96], [5.54, 0.0, 30.95], [1.23, 4.67, 30.96], [4.22, 4.66, 28.88], [5.64, 0.0, 28.88], [1.35, 4.66, 28.88], [2.77, 0.0, 28.88], [5.75, 3.11, 26.79], [1.43, 4.69, 26.89], [2.88, 3.11, 26.79], [4.31, 4.69, 26.89]], "largest_force_eV_per_A": 0.139}, "notes_on_the_results": {"warnings": ["In r²SCAN's narrower gaps the two crystals' bands overlap, so charge that passes between them may make the offsets too small."]}, "run_times": ["structure search with the learned potential PET-MAD and D3 (160 atoms): 373 s on 16 vCPUs (AMD EPYC).", "r²SCAN+rVV10 potentials and edges of a bulk crystal in our DFT code, 2 runs (4 to 6 atoms): 4 to 5 s each on 16 vCPUs (AMD EPYC).", "HSE06 band edges of a bulk crystal in our DFT code, 2 runs (4 to 6 atoms): 5 to 26 s each on 16 vCPUs (AMD EPYC, Intel Xeon).", "r²SCAN+rVV10 relaxation of a slab in our DFT code (160 atoms): 2,004 s on 60 vCPUs (Intel Xeon).", "r²SCAN+rVV10 single point of a slab in our DFT code (160 atoms): 246 s on 60 vCPUs (Intel Xeon).", "r²SCAN+rVV10 relaxation of a slab in our DFT code, 2 runs (72 to 88 atoms): 131 to 499 s each on 16 vCPUs (Intel Xeon).", "r²SCAN+rVV10 single point of a slab in our DFT code, 2 runs (72 to 88 atoms): 33 to 113 s each on 16 vCPUs (Intel Xeon)."]}